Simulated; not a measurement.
{"formula": "PdB2S4O16", "space_group": "P-1", "property": "effective masses", "method": {"name": "r²SCAN+rVV10 without spin–orbit coupling or phonons, as the bare bands' conductivity masses, averaged over each edge's carriers at 300 K", "program": "The DFT code and BoltzTraP2 26.3.1"}, "notes": ["A carrier's mass is the harmonic mean over directions.", "The distance to the next band is the least at one k-point, among the states within 0.1 eV of the edge.", "A density-of-states mass gives the effective density of states at 300 K, and can lie under the conductivity mass where a band isn't parabolic.", "Values are capped at 50 mₑ. A heavier mass is only rough, and the interpolation's noise can make it far too light.", "Coordinates of k are in the reciprocal axes of the conventional cell.", "The remaining notes are on the crystal's structure and ground state.", "In our tests on compounds of Rh, Ir, Pd, Pt or Au with oxygen or a halogen, the gap in r²SCAN+rVV10 was typically 30 to 50% narrower than HSE06's, which may itself be too wide."], "caution": "Some of these results are doubtful; see the notes after them.", "values": {"electron_mass_mₑ": "over 50", "electron_masses_by_direction_mₑ": {"at 11° from the normal to the ac plane": 43, "at 9° from c": "over 50", "normal to the bc plane": "over 50"}, "electron_mass_within_layers_mₑ": "over 50", "electron_density_of_states_mass_mₑ": 27, "effective_density_of_conduction_states_at_300_K_per_cm3": 3.5e+21, "conduction_bottom_at": "zone-boundary point k = (0, 0, 0.5)", "distance_to_the_next_conduction_band_eV": 3.7, "hole_mass_mₑ": 34, "hole_masses_by_direction_mₑ": {"at 2° from a": 13, "at 15° from [01−1]": "over 50", "at 17° from [011]": "over 50"}, "hole_mass_within_layers_mₑ": "over 50", "hole_density_of_states_mass_mₑ": 16, "effective_density_of_valence_states_at_300_K_per_cm3": 1.6e+21, "valence_top_at": "zone-boundary point k = (0.5, 0, 0.5)", "distance_to_the_next_valence_band_eV": 0.57}, "structure": {"cell": {"a": 5.294, "b": 7.163, "c": 7.909, "alpha": 73.63, "beta": 78.81, "gamma": 92.91}, "sites": [["Pd", "1a", 0, 0, 0], ["B", "2i", 0.1022, 0.2787, 0.4781], ["S", "2i", 0.0754, 0.4266, 0.7605], ["S", "2i", 0.2669, 1.0117, 0.3128], ["O", "2i", 0.0639, 0.0832, 0.2145], ["O", "2i", 0.1158, 0.4369, 0.3119], ["O", "2i", 0.1074, 0.7366, 0.109], ["O", "2i", 0.168, 0.8069, 0.4468], ["O", "2i", 0.2147, 0.3568, 0.6038], ["O", "2i", 0.2818, 0.1398, 0.4364], ["O", "2i", 0.2648, 0.5151, 0.8257], ["O", "2i", 0.5152, 1.0035, 0.2128]], "relaxed_in": "r²SCAN+rVV10", "starting_structure": "a guess, made by putting other elements into another crystal's structure, and relaxing or resizing it with learned potentials"}, "ground_state": {"method": "r²SCAN+rVV10", "program": "dft", "energy_above_hull_meV_per_atom": 6, "magnetic_order": "none"}, "notes_on_the_results": {"notes": ["The conduction band comes within 0.02 eV of its bottom at the zone-boundary point k = (0.5, 0, 0.5) too.", "Electrons, whose edge lies at the zone-boundary point k = (0, 0, 0.5): 42.9 mₑ at 11° from the normal to the ac plane, 140 at 9° from c and 2300 normal to the bc plane, with a harmonic mean of 97. Within the layers the mass runs from 42.9 mₑ at 11° from the normal to the ac plane to 140 at 9° from c, with a harmonic mean of 66, or 46.2 with the heavier counted as 50. Their band comes within 0.02 eV of that edge at the zone-boundary point k = (0.5, 0, 0.5), where the gap counts as direct. Their density-of-states mass, with all bands and valleys, is 26.9 mₑ. At the edge's own wavevector, the next band lies 4.63 eV higher. Among the states within 0.1 eV of the edge, that vertical distance falls to about 3.70 eV.", "Holes, whose edge lies at the zone-boundary point k = (0.5, 0, 0.5): 13.3 mₑ at 2° from a, 110 at 15° from [01−1] and 230 at 17° from [011], with a harmonic mean of 33.7. Within the layers the mass runs from 85 mₑ at 14° from [01−1] to 230 at 19° from b, with a harmonic mean of 120. Their density-of-states mass, with all bands and valleys, is 15.9 mₑ. At the edge's own wavevector, the next band lies 0.65 eV lower. Among the states within 0.1 eV of the edge, that vertical distance falls to about 0.57 eV.", "The gap of these bands, 1.81 eV, is well under HSE06's with spin–orbit coupling, 3.64, so their edges may be other states than the real ones, or have other shapes."], "on_the_method": {"known_error": "We have no test on bands as narrow as its electrons' and holes', whose masses depend strongly on the functional, and whose real carriers often hop as small polarons."}}, "run_times": {"this_property": ["r²SCAN+rVV10 single point with band energies, 4 runs (23 atoms, 45 k-points): from 8 s (bands at 36 k-points) to 23 s (bands at 320 k-points) on 16 vCPUs (AMD EPYC), summing to 66 s.", "BoltzTraP2, band interpolation and Boltzmann transport (23 atoms, 2 bands, 101 irreducible k-points): 2 s on 4 vCPUs (Intel Xeon).", "Together these used 18 vCPU-minutes."]}}